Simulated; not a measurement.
{"series": "Reactions of Co(acac)3 in the gas: exchange at Co–acac", "what_changes": "the other molecule", "about": "These values are gathered from the members' own records, and the series may have further members that aren't given here. A pair of members is compared in the methods that have both. The methods disagree on it if two put it in opposite orders, each by more than any stated margin, and it's otherwise too close to tell if one is within that margin. Signs are counted likewise. A percentage is null where the mean size is within the margin. Agreement between methods doesn't show that they're right.", "quantities": [{"quantity": "the reaction's enthalpy at 298 K, in kJ/mol", "methods_and_checks": ["Single points in def2-TZVPD in PySCF, on ωB97X-D3(BJ) structures (or in a few cases ωB97X-V's) that the learned potential OrbMol-v2 proposed, with harmonic thermal terms. Each is one reaction of free molecules in the gas, which was listed by rule, and the pair may react faster in another way. Against measurements on small molecules, ωB97M-V missed three of our five marks. Its reaction enthalpies are off by 7 kJ/mol on average (8%) in 27 cases with no transition metal, which passed, and by 20 (24%) in 14 with one, which missed. Its 16 rates of abstraction are off threefold on average, which passed. Its 12 other rates are off twentyfold, and their changes between like cases by 106%, which missed. The worst are its only two of transition metals: Ti(NMe2)4 with NH3 is ten million times too slow, for no known reason, and Fe(CO)4 with H2, which changes spin, 20,000 times too fast. Its 20 activation energies are off by 7 kJ/mol (42%), which missed. In that order CCSD(T), which lacks that Ti case, is off by 6%, 16%, elevenfold, eightfold and 21%. Four more cases have no calculated rate. Nearly all the rates are of silanes and germanes, and none is of Mo, W, Ru, Rh or Ir, nor of an exchange between centres, a silylation, an addition to an oxo or a transfer of O."], "members": [{"member": "Co(acac)3 + AlH3 → CoH(acac)2 + AlH2(acac) (acac is acetylacetonate, C5H7O2)", "note": "Its own record has doubts.", "ωB97M-V": -158.0, "PW6B95-D3(BJ)": -165.6, "PBE0-D3(BJ)": -162.6, "r²SCAN-D4": -141.8}, {"member": "Co(acac)3 + BH3 → CoH(acac)2 + BH2OC(CH3)(CHC(CH3)(O)) (acac is acetylacetonate, C5H7O2)", "ωB97M-V": -76.4, "PW6B95-D3(BJ)": -87.3, "PBE0-D3(BJ)": -87.9, "r²SCAN-D4": -57.1}, {"member": "Co(acac)3 + CH3OH → Co(CH3O)(acac)2 + Hacac (acac is acetylacetonate, C5H7O2) (Co(CH3O)(acac)2 as a triplet)", "note": "Its own record has doubts.", "ωB97M-V": 126.6, "PW6B95-D3(BJ)": 106.6, "PBE0-D3(BJ)": 93.3, "r²SCAN-D4": 118.4}, {"member": "Co(acac)3 + HCl → Co(acac)2Cl + Hacac (acac is acetylacetonate, C5H7O2)", "note": "Its own record has doubts.", "ωB97M-V": 75.4, "PW6B95-D3(BJ)": 63.6, "PBE0-D3(BJ)": 56.4, "r²SCAN-D4": 74.3}, {"member": "Co(acac)3 + HI → Co(acac)2I + Hacac (acac is acetylacetonate, C5H7O2)", "note": "Its own record has doubts.", "ωB97M-V": 43.0, "PW6B95-D3(BJ)": 27.8, "PBE0-D3(BJ)": 25.1, "r²SCAN-D4": 45.9}, {"member": "Co(acac)3 + SiH4 → Co(SiH3)(acac)2 + Hacac (acac is acetylacetonate, C5H7O2)", "note": "Its own record has doubts.", "ωB97M-V": 51.6, "PW6B95-D3(BJ)": 42.7, "PBE0-D3(BJ)": 36.5, "r²SCAN-D4": 68.0}], "agreement": {"margin": 4.0, "all methods": {"on_each_member's_sign": {"agree": 6, "disagree": 0}, "on_each_pair's_order": {"agree": 15, "disagree": 0}}, "PW6B95-D3(BJ) against ωB97M-V": {"on_each_member's_sign": {"agree": 6, "disagree": 0}, "on_each_pair's_order": {"agree": 15, "disagree": 0}, "mean_difference": -12.4, "mean_absolute_difference_as_percent_of_the_mean_size": 14.0, "mean_absolute_difference_in_changes_between_members_as_percent_of_their_mean_size": 4.3}, "PBE0-D3(BJ) against ωB97M-V": {"on_each_member's_sign": {"agree": 6, "disagree": 0}, "on_each_pair's_order": {"agree": 15, "disagree": 0}, "mean_difference": -16.9, "mean_absolute_difference_as_percent_of_the_mean_size": 19.1, "mean_absolute_difference_in_changes_between_members_as_percent_of_their_mean_size": 8.9}, "r²SCAN-D4 against ωB97M-V": {"on_each_member's_sign": {"agree": 6, "disagree": 0}, "on_each_pair's_order": {"agree": 15, "disagree": 0}, "mean_difference": 7.58, "mean_absolute_difference_as_percent_of_the_mean_size": 12.1, "mean_absolute_difference_in_changes_between_members_as_percent_of_their_mean_size": 10.8}}}, {"quantity": "the enthalpy of the fastest path's highest saddle over the free reactants at 298 K, in kJ/mol", "methods_and_checks": ["Single points in def2-TZVPD in PySCF, on ωB97X-D3(BJ) structures (or in a few cases ωB97X-V's) that the learned potential OrbMol-v2 proposed, with harmonic thermal terms. Each is one reaction of free molecules in the gas, which was listed by rule, and the pair may react faster in another way. Against measurements on small molecules, ωB97M-V missed three of our five marks. Its reaction enthalpies are off by 7 kJ/mol on average (8%) in 27 cases with no transition metal, which passed, and by 20 (24%) in 14 with one, which missed. Its 16 rates of abstraction are off threefold on average, which passed. Its 12 other rates are off twentyfold, and their changes between like cases by 106%, which missed. The worst are its only two of transition metals: Ti(NMe2)4 with NH3 is ten million times too slow, for no known reason, and Fe(CO)4 with H2, which changes spin, 20,000 times too fast. Its 20 activation energies are off by 7 kJ/mol (42%), which missed. In that order CCSD(T), which lacks that Ti case, is off by 6%, 16%, elevenfold, eightfold and 21%. Four more cases have no calculated rate. Nearly all the rates are of silanes and germanes, and none is of Mo, W, Ru, Rh or Ir, nor of an exchange between centres, a silylation, an addition to an oxo or a transfer of O."], "members": [{"member": "Co(acac)3 + AlH3 → CoH(acac)2 + AlH2(acac) (acac is acetylacetonate, C5H7O2)", "note": "Its own record has doubts.", "ωB97M-V": -14.0, "PW6B95-D3(BJ)": -24.8, "PBE0-D3(BJ)": -18.6, "r²SCAN-D4": -17.5}, {"member": "Co(acac)3 + BH3 → CoH(acac)2 + BH2OC(CH3)(CHC(CH3)(O)) (acac is acetylacetonate, C5H7O2)", "ωB97M-V": 14.7, "PW6B95-D3(BJ)": 1.3, "PBE0-D3(BJ)": 4.2, "r²SCAN-D4": 9.5}, {"member": "Co(acac)3 + HCl → Co(acac)2Cl + Hacac (acac is acetylacetonate, C5H7O2)", "note": "Its own record has doubts.", "ωB97M-V": 104.6, "PW6B95-D3(BJ)": 98.9, "PBE0-D3(BJ)": 97.4, "r²SCAN-D4": 98.3}, {"member": "Co(acac)3 + HI → Co(acac)2I + Hacac (acac is acetylacetonate, C5H7O2)", "note": "Its own record has doubts.", "ωB97M-V": 85.5, "PW6B95-D3(BJ)": 75.7, "PBE0-D3(BJ)": 73.0, "r²SCAN-D4": 80.4}, {"member": "Co(acac)3 + SiH4 → Co(SiH3)(acac)2 + Hacac (acac is acetylacetonate, C5H7O2)", "note": "Its own record has doubts.", "ωB97M-V": 179.9, "PW6B95-D3(BJ)": 170.8, "PBE0-D3(BJ)": 161.1, "r²SCAN-D4": 158.4}], "agreement": {"margin": 4.0, "all methods": {"on_each_member's_sign": {"agree": 4, "disagree": 0, "too_close_to_tell": 1}, "on_each_pair's_order": {"agree": 10, "disagree": 0}}, "PW6B95-D3(BJ) against ωB97M-V": {"on_each_member's_sign": {"agree": 4, "disagree": 0, "too_close_to_tell": 1}, "on_each_pair's_order": {"agree": 10, "disagree": 0}, "mean_difference": -9.76, "mean_absolute_difference_as_percent_of_the_mean_size": 12.2, "mean_absolute_difference_in_changes_between_members_as_percent_of_their_mean_size": 3.6}, "PBE0-D3(BJ) against ωB97M-V": {"on_each_member's_sign": {"agree": 5, "disagree": 0}, "on_each_pair's_order": {"agree": 10, "disagree": 0}, "mean_difference": -10.7, "mean_absolute_difference_as_percent_of_the_mean_size": 13.4, "mean_absolute_difference_in_changes_between_members_as_percent_of_their_mean_size": 7.1}, "r²SCAN-D4 against ωB97M-V": {"on_each_member's_sign": {"agree": 5, "disagree": 0}, "on_each_pair's_order": {"agree": 10, "disagree": 0}, "mean_difference": -8.32, "mean_absolute_difference_as_percent_of_the_mean_size": 10.4, "mean_absolute_difference_in_changes_between_members_as_percent_of_their_mean_size": 7.8}}}]}